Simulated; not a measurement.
{"reaction": "Pt(MeCp)(CH3)3 + PH3 → Pt(CH3)3(PH2) + MeCpH", "what": "Protolysis in the gas: the PH2 of PH3 takes the place of MeCp on Pt, and that leaves with its H.", "abbreviations": {"MeCpH": "1-methylcyclopentadiene, C6H8", "MeCp": "methylcyclopentadienyl, C6H7"}, "about": "One reaction of two uncharged molecules in the gas. The first is a precursor for atomic layer or chemical vapour deposition, a fragment of one or the product of its earlier exchanges, and the other a co-reactant, etchant, by-product or radical that it may meet. Such reactions run where doses overlap, and are only analogues of those on a surface. The reaction was listed by rule, so the same pair may react faster in another way, and its molecules may never have been made. Each is taken as a monomer, though some, such as BH3 and many of Al's, dimerise. Formulas show which atoms are joined, and no multiple bonds.", "method": {"program": "PySCF 2.15.1, in Gaussian basis sets with density fitting. Elements beyond Kr have scalar-relativistic core potentials, and lighter ones no relativity.", "search": "The learned potential OrbMol-v2 searched each molecule's shapes, conformers and spins. It sought the path from random guesses with the bonds half made, and by drawing the free molecules together, and followed each saddle down on both sides. Isomers of one complex are taken to interconvert freely.", "structures": "The lowest few forms of each molecule and the lowest path's saddles were relaxed in ωB97X-D3(BJ), in def2-TZVP with def2-SVP on C and H. So were that path's intermediates, and the reactants' complex and the deepest one where the potential binds them by over 34 kJ/mol, in one whole spin. That functional also gave the harmonic vibrations (by finite differences), the dipoles, the Mayer bond orders and the Hirshfeld charges, whose free atoms are spherical, spin-restricted Hartree–Fock ones.", "energies": "Single points on those structures in def2-TZVPD, with no counterpoise correction. ωB97M-V is the main method, and each molecule has the spin that is lowest in it. Open shells are unrestricted, and so is a singlet saddle, pair's complex or molecule with a partly filled d shell, where ωB97X-D3(BJ) finds that lower. Those states were tested for stability only in that functional, from which the others start. The d⁰ molecules of Cr, Ru and Os were tested too, unless a doubt says otherwise, but are taken as open shells only where all four functionals prefer that by 8 kJ/mol or more, since exact exchange favours it. Other singlet molecules are restricted and untested. r²SCAN has no exact exchange, and usually puts barriers too low. Spin–orbit coupling is left out, but for the levels of free O, OH and halogen atoms, which are from separate first-order PBE0 runs in our DFT code.", "thermal_terms": "Ideal gases at 1 bar, of rigid rotors with unscaled harmonic vibrations, each in one conformer. The entropy of modes under about 100 cm⁻¹ is damped by Grimme's formula. All the methods share these terms.", "rates": "Transition-state theory from the free reactants over each saddle, with Eckart's tunnelling. That is in series with their meeting, as hard spheres 5 Å across, and with the products' parting, by detailed balance with such a meeting (or for a single product, with its falling apart at kT/h). They're forward rates, in the limit of high pressure, with any complex in a steady state. An error of 10 kJ/mol changes one eightfold at 300 °C. The shared entropies' error can be tenfold too, and isn't in the spread."}, "known_errors": ["Against measurements on small molecules, ωB97M-V missed three of our five marks. Its reaction enthalpies are off by 7 kJ/mol on average (8%) in 27 cases with no transition metal, which passed, and by 20 (24%) in 14 with one, which missed. Its 16 rates of abstraction are off threefold on average, which passed. Its 12 other rates are off twentyfold, and their changes between like cases by 106%, which missed. The worst are its only two of transition metals: Ti(NMe2)4 with NH3 is ten million times too slow, for no known reason, and Fe(CO)4 with H2, which changes spin, 20,000 times too fast. Its 20 activation energies are off by 7 kJ/mol (42%), which missed. In that order CCSD(T), which lacks that Ti case, is off by 6%, 16%, elevenfold, eightfold and 21%. Four more cases have no calculated rate. Nearly all the rates are of silanes and germanes, and none is of Mo, W, Ru, Rh or Ir, nor of an exchange between centres, a silylation, an addition to an oxo or a transfer of O.", "In 47 random cases with a rate, most of them small, a separate search from other random starts gave one over ten times higher in 1 (2%), by 300,000 times, and over ten times lower in 2.", "DFT refines only the potential's lowest saddle for a stage, unless that fails. "], "molecules": {"Pt(MeCp)(CH3)3": {"spin": "singlet", "reacting_bonds": ["Pt–C 2.31 Å, order 0.29; summed over that group's 5 donor atoms, 1.36"], "charges_e": ["Pt +0.49"], "dipole_D": 1.75, "symmetry_number": 1}, "PH3": {"spin": "singlet", "reacting_bonds": ["H–P 1.42 Å, order 0.98"], "dipole_D": 0.72, "symmetry_number": 3}, "Pt(CH3)3(PH2)": {"spin": "singlet", "reacting_bonds": ["Pt–P 2.21 Å, order 1.19"], "charges_e": ["Pt +0.47"], "dipole_D": 1.17, "symmetry_number": 1}, "MeCpH": {"spin": "singlet", "reacting_bonds": ["H–C 1.11 Å, order 0.92"], "dipole_D": 0.74, "symmetry_number": 1}}, "reaction_enthalpy_at_298_K_kJ_mol": {"ωB97M-V": 124.5, "PBE0-D3(BJ)": 111.3, "r²SCAN-D4": 107.9, "range": "16.6 kJ/mol, 14% of their mean size", "signs": "agree"}, "of_which_zero_point_kJ_mol": 1.8, "reaction_entropy_at_298_K_J_mol_K": 43.9, "ωB97M-V_reaction_free_energy_at_1_bar_kJ_mol": {"100 °C": 107.8, "200 °C": 102.7, "300 °C": 97.6, "400 °C": 92.4}, "paths": [{"whole_spin": "singlet", "tries": 128, "path": "The lowest found. A lower one may exist.", "stages": [{"saddle_between": "the reactants' complex and the products' complex, by descents on the potential, whose saddle is like this one", "imaginary_mode_cm-1": "1109i", "enthalpy_over_the_free_reactants_at_298_K_kJ_mol": {"ωB97M-V": 99.2, "PW6B95-D3(BJ)": 86.9, "PBE0-D3(BJ)": 60.5, "r²SCAN-D4": 51.6, "range": "47.6 kJ/mol, 64% of their mean size", "signs": "agree"}, "of_which_zero_point_kJ_mol": -1.0, "entropy_at_298_K_J_mol_K": -158.9, "parting": ["Pt–C 2.45 Å, order 0.25; summed over that group's 5 donor atoms, 0.64", "H–P 1.76 Å, order 0.43"], "forming": ["Pt–P 2.35 Å, order 0.75", "H–C 1.34 Å, order 0.49"], "other_bonds_between_the_two": ["C–P 4.44 Å, order 0.16"], "charge_on_the_first_reactants_atoms_e": 0.02, "structure_Å": "Pt 0.00 0.00 0.00; C -0.75 -0.85 -1.76; H -0.41 -1.90 -1.83; H -1.85 -0.86 -1.81; H -0.38 -0.32 -2.66; C 1.86 -0.40 -0.72; H 1.84 -0.54 -1.81; H 2.16 -1.34 -0.24; H 2.60 0.38 -0.47; C 0.25 1.76 -0.97; H -0.67 2.33 -0.75; H 0.34 1.60 -2.06; H 1.12 2.32 -0.61; C -2.81 1.70 2.45; H -3.51 1.68 3.30; H -3.33 2.14 1.59; H -1.98 2.38 2.73; C -2.29 0.34 2.14; C -1.58 -0.50 3.08; H -1.74 -0.46 4.16; C -1.23 -1.71 2.37; H -0.72 -2.58 2.80; C -1.61 -1.58 1.05; H -1.57 -2.37 0.29; C -2.27 -0.28 0.89; H -2.81 0.06 0.01; P 0.86 0.86 2.00; H 2.21 0.51 2.23; H -0.42 0.17 3.00; H 1.03 2.26 1.97"}], "lowest_complexes_found": [{"what": "the products' complex", "enthalpy_over_the_free_reactants_at_298_K_kJ_mol": {"ωB97M-V": 45.1, "PW6B95-D3(BJ)": 46.1, "PBE0-D3(BJ)": 28.3, "r²SCAN-D4": 26.2, "range": "19.9 kJ/mol, 55% of their mean size", "signs": "agree"}, "entropy_at_298_K_J_mol_K": -163.3, "parting": ["Pt–C 2.25 Å, order 0.40; summed over that group's 5 donor atoms, 0.90", "H–P 2.50 Å, order 0.03"], "forming": ["Pt–P 2.39 Å, order 0.82", "H–C 1.10 Å, order 0.92"], "other_bonds_between_the_two": ["C–P 4.49 Å, order 0.15"], "charge_on_the_first_reactants_atoms_e": 0.19}]}], "rates": {"°C": [100, 200, 300, 400], "log10_rate_constant_cm3_per_molecule_and_s": {"ωB97M-V": [-28.6, -25.5, -23.4, -21.9], "PBE0-D3(BJ)": [-23.3, -21.2, -19.9, -18.9], "r²SCAN-D4": [-22.5, -20.3, -19.1, -18.2], "range": [6.1, 5.2, 4.3, 3.7]}, "ωB97M-V_log10_chance_per_collision": [-19.2, -16.1, -14.1, -12.6], "ωB97M-V_limited_at_300_°C_by": "a saddle", "ωB97M-V_tunnelling_factor_at_the_highest_saddle": [1.0, 1.0, 1.0, 1.0]}, "doubts": ["Some of these results are doubtful; see the notes after them."], "notes_on_the_results": {"doubts": ["Pt(CH3)3(PH2) didn't converge in PW6B95-D3(BJ).", "In ωB97X-D3(BJ) Pt(CH3)3(PH2) has a singlet form at least 143 kJ/mol lower, in which a new C–P bond has formed and a ligand has left the Pt, so it may not last."]}, "run_times": ["search over shapes, conformers and spins, with the learned potential OrbMol-v2 (26 atoms): 144 s on 16 vCPUs (AMD EPYC).", "ωB97X-D3(BJ) relaxations and vibrations, and single points in four functionals, in PySCF, 2 runs (16 to 26 atoms): 1,953 to 2,424 s each on 8 vCPUs (Intel Xeon).", "search over shapes, conformers and spins, with the learned potential OrbMol-v2, 3 runs (4 to 16 atoms): 14 to 71 s each on 4 vCPUs (AMD EPYC, Intel Xeon).", "ωB97X-D3(BJ) relaxations and vibrations, and single points in four functionals, in PySCF, 2 runs (4 to 14 atoms): 21 to 354 s each on 4 vCPUs (AMD EPYC).", "search for a reaction's path, with the learned potential OrbMol-v2, 2 runs (30 atoms): 2,356 to 2,593 s each on 16 vCPUs (AMD EPYC).", "ωB97X-D3(BJ) saddle search and vibrations, and single points in four functionals, in PySCF (30 atoms): 3,486 s on 16 vCPUs (AMD EPYC).", "ωB97X-D3(BJ) relaxation of a complex, its vibrations, and single points in four functionals, in PySCF (30 atoms): 3,546 s on 16 vCPUs (AMD EPYC)."]}